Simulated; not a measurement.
{"title": "Ordered monolayers of R–COOH (R = ethyl) on bare Mo(110)", "method": "Plane-wave PAW DFT in VASP 6.6.1, at 0 K with no vibrations. rev-vdW-DF2 relaxed the structures, and r²SCAN+rVV10, optB88-vdW and BEEF-vdW are single points on those. The three vdW-DFs use VASP's recommended PAW datasets at 500 eV, and r²SCAN+rVV10 harder ones at 600 eV. The single points have real-space projectors, a dipole correction and on a metal a finer mesh of k-points than the relaxations. Smearing is Gaussian, of 0.15 eV on a metal and otherwise 0.03, and energies are extrapolated to none. At each density, rigid molecules with extended chains were packed from random starts, the learned potential PET-MAD-S with D3 relaxed and varied the best of those, and DFT relaxed the lowest few. The free molecule is the lowest of up to four conformers, with its chain extended. A second search on the potential began from the lowest arrangements of the heads and their protons that it had found with ethyl tails.", "known_errors": "This kind of calculation missed our marks against measured monolayers, each of which was compared at its measured density, or else at the one with the lowest energy per molecule. For 33 layers the change of work function was off by 0.5 to 0.6 eV (69 to 87%, by the functional), mostly too negative, which is about as poor as guessing one value. Only 8 of those were measured from a clean face, and there rev-vdW-DF2 was off by 0.4 eV (56%). The tilts of 22 were off by 23° (109%), mostly too large. The thicknesses of 13 were off by 18%, and the densities of 18 by 19%, both mostly too small. The energies are unchecked. A second, harder search of 55 random layers found a packing over 0.1 eV lower for 3 of them, by up to 0.3 eV (16%). It moved their changes of work function, which depend strongly on the packing, by about 0.14 eV (12%) on average, and by up to 1.6 eV. Finer k-points moved 16 layers' energies by at most 0.02 eV (0.3% on average). The layer is a perfect crystal with at most three molecules in its cell, on a flat face. So small a cell can space the heads unevenly, which overstates a layer's crowding. A real layer has disordered chains, domains and pinholes, and may rebuild the face, as thiolates do on Cu, Ag and Au by binding adatoms. The search started from the stated form of the head, with acidic protons free to move, so another form may be lower. No barrier to forming the layer, or to its falling apart, was calculated. The energies leave out the entropy that a gas loses on binding, and any solvent, so they don't by themselves say which density forms. ", "face": {"name": "bare Mo(110)", "made": "The slab was cut from the bulk crystal, with 4 atomic layers. The lowest 2 are held at the bulk's places. It keeps the lattice constants of r²SCAN+rVV10, and was relaxed again in each layer's own cell."}, "molecule": {"formula": "C₃H₆O₂", "smiles": "OC(=O)CC", "R": "ethyl"}, "equation": "R–COOH → RCOO* + ½ H₂", "notation": "* marks what is on the face, and a negative energy is downhill from the clean face and the gas. A tilt is from the face's normal, and the thickness runs from the clean face's highest atom to each molecule's highest, both other than H, and is averaged over the cell's molecules. The change of work function is that of the vacuum level over the face, against that under the slab.", "layers": [{"molecules_per_nm²": 4.77, "area_per_molecule_Å²": 21.0, "molecules_in_the_cell": 1, "k_points": "9×10", "energy_of_the_equation_per_molecule_eV": {"rev-vdW-DF2": -2.39, "r²SCAN+rVV10": -2.53, "optB88-vdW": -2.47, "BEEF-vdW": -1.76}, "energy_per_area_in_rev-vdW-DF2_eV_per_nm²": -11.4, "change_of_work_function_eV": {"rev-vdW-DF2": -0.94, "r²SCAN+rVV10": -0.97, "optB88-vdW": -0.86, "BEEF-vdW": -0.75}, "work_function_of_the_clean_slab_eV": {"rev-vdW-DF2": 4.85, "r²SCAN+rVV10": 4.76, "optB88-vdW": 4.85, "BEEF-vdW": 4.79}, "thickness_Å": 3.8, "each_molecule's_bonds_to_the_face_Å": ["O–Mo 2.13, O–Mo 2.14, O–Mo 2.18, O–Mo 2.22, C–Mo 2.38, C–Mo 2.54"], "packings_relaxed_with_the_potential": 204, "DFT's_other_packings_above_it_eV_per_molecule": [0.01, 0.14, 0.19], "notes_on_the_results": {"doubts": ["A carboxylate has bent over, and binds through its carbon too, with two single C–O bonds. Its dipole is unlike the upright form's."]}}, {"molecules_per_nm²": 4.09, "area_per_molecule_Å²": 24.5, "molecules_in_the_cell": 2, "k_points": "5×8", "energy_of_the_equation_per_molecule_eV": {"rev-vdW-DF2": -2.39, "r²SCAN+rVV10": -2.51, "optB88-vdW": -2.47, "BEEF-vdW": -1.83}, "energy_per_area_in_rev-vdW-DF2_eV_per_nm²": -9.8, "change_of_work_function_eV": {"rev-vdW-DF2": -0.89, "r²SCAN+rVV10": -0.94, "optB88-vdW": -0.83, "BEEF-vdW": -0.7}, "work_function_of_the_clean_slab_eV": {"rev-vdW-DF2": 4.85, "r²SCAN+rVV10": 4.77, "optB88-vdW": 4.85, "BEEF-vdW": 4.8}, "thickness_Å": 4.0, "each_molecule's_bonds_to_the_face_Å": ["O–Mo 2.15, O–Mo 2.17, O–Mo 2.18, O–Mo 2.20, C–Mo 2.28, C–Mo 2.61", "O–Mo 2.12, O–Mo 2.19, O–Mo 2.19, O–Mo 2.22, C–Mo 2.33, C–Mo 2.50"], "packings_relaxed_with_the_potential": 238, "DFT's_other_packings_above_it_eV_per_molecule": [0.01, 0.08, 0.14, 0.21], "notes_on_the_results": {"doubts": ["A carboxylate has bent over, and binds through its carbon too, with two single C–O bonds. Its dipole is unlike the upright form's."]}}, {"molecules_per_nm²": 3.58, "area_per_molecule_Å²": 28.0, "molecules_in_the_cell": 1, "k_points": "8×8", "energy_of_the_equation_per_molecule_eV": {"rev-vdW-DF2": -2.43, "r²SCAN+rVV10": -2.57, "optB88-vdW": -2.49, "BEEF-vdW": -1.85}, "energy_per_area_in_rev-vdW-DF2_eV_per_nm²": -8.7, "change_of_work_function_eV": {"rev-vdW-DF2": -0.95, "r²SCAN+rVV10": -1.03, "optB88-vdW": -0.9, "BEEF-vdW": -0.76}, "work_function_of_the_clean_slab_eV": {"rev-vdW-DF2": 4.84, "r²SCAN+rVV10": 4.76, "optB88-vdW": 4.86, "BEEF-vdW": 4.79}, "thickness_Å": 3.6, "each_molecule's_bonds_to_the_face_Å": ["O–Mo 2.12, O–Mo 2.18, O–Mo 2.18, O–Mo 2.20, C–Mo 2.31, C–Mo 2.51"], "packings_relaxed_with_the_potential": 178, "DFT's_other_packings_above_it_eV_per_molecule": [0.01, 0.02], "notes_on_the_results": {"doubts": ["A carboxylate has bent over, and binds through its carbon too, with two single C–O bonds. Its dipole is unlike the upright form's."]}}], "between_the_densities": {"molecules_per_nm²_with_the_lowest_energy_per_molecule": {"rev-vdW-DF2": 3.58, "r²SCAN+rVV10": 3.58, "optB88-vdW": 3.58, "BEEF-vdW": 3.58}, "one_density_is_within_0.05_eV_of_the_lowest_in_every_method": true, "energy_of_each_added_molecule_eV": {"from 3.58 to 4.09 per nm²": {"rev-vdW-DF2": -2.1, "r²SCAN+rVV10": -2.1, "optB88-vdW": -2.3, "BEEF-vdW": -1.7}, "from 4.09 to 4.77 per nm²": {"rev-vdW-DF2": -2.3, "r²SCAN+rVV10": -2.6, "optB88-vdW": -2.5, "BEEF-vdW": -1.4}}, "note": "An added molecule's energy is a small difference between two layers, which magnifies their errors several times."}, "structure_of_one_layer": {"molecules_per_nm²": 4.77, "cell_Å": [[0.908, 5.134, 0.0], [-3.63, 2.567, 0.0], [0.0, 0.0, 30.0]], "atoms_Å": ["Mo -2.72 3.85 1.00 held", "Mo -1.82 5.13 3.22 held", "Mo -1.83 1.27 5.44", "Mo -0.84 2.55 7.59", "Mo 0.00 3.85 1.00 held", "Mo 0.00 0.00 3.22 held", "Mo -2.71 3.86 5.44", "Mo -1.80 5.16 7.81", "Mo -1.82 1.28 1.00 held", "Mo -0.91 2.57 3.22 held", "Mo -0.00 3.85 5.47", "Mo -0.01 0.01 7.54", "O -4.69 6.32 9.34", "C -3.45 5.79 9.63", "O -2.37 6.61 9.34", "C -3.33 5.14 10.99", "C -4.46 4.18 11.35", "H -3.29 5.97 11.72", "H -2.36 4.63 11.03", "H -4.27 3.73 12.34", "H -5.43 4.69 11.37", "H -4.53 3.37 10.61"]}, "run_times": ["rev-vdW-DF2 relaxation of a molecule in VASP, with the learned potential PET-MAD-S choosing the steps, 2 runs (11 atoms): 170 to 171 s each on 32 vCPUs (AMD EPYC, Intel Xeon).", "single points of a molecule in VASP, in rev-vdW-DF2, optB88-vdW, BEEF-vdW (11 atoms): 216 s on 32 vCPUs (AMD EPYC).", "single points of a molecule in VASP, in r²SCAN+rVV10 (11 atoms): 245 s on 32 vCPUs (AMD EPYC).", "rev-vdW-DF2 relaxation of a molecule in VASP, with the learned potential PET-MAD-S choosing the steps (2 atoms): 160 s on 8 vCPUs (AMD EPYC).", "single points of a molecule in VASP, in rev-vdW-DF2, optB88-vdW, BEEF-vdW (2 atoms): 206 s on 8 vCPUs (AMD EPYC).", "single points of a molecule in VASP, in r²SCAN+rVV10 (2 atoms): 183 s on 8 vCPUs (AMD EPYC).", "search over packings with the learned potential PET-MAD-S and D3, 10 runs (22 to 26 atoms): 124 to 296 s each on 16 vCPUs (AMD EPYC, Intel Xeon).", "rev-vdW-DF2 relaxation in VASP, with the learned potential PET-MAD-S choosing the steps, 19 runs (12 to 48 atoms): 508 to 2,738 s each on 16 vCPUs (AMD EPYC, Intel Xeon).", "single points in VASP, in rev-vdW-DF2, optB88-vdW, BEEF-vdW, 8 runs (12 to 48 atoms): 1,365 to 4,152 s each on 16 vCPUs (AMD EPYC).", "single points in VASP, in r²SCAN+rVV10, 6 runs (12 to 48 atoms): 1,346 to 4,986 s each on 32 vCPUs (AMD EPYC).", "single points in VASP, in rev-vdW-DF2, with spin, 3 runs (22 to 48 atoms): 603 to 2,064 s each on 16 vCPUs (AMD EPYC, Intel Xeon).", "search over packings with the learned potential PET-MAD-S and D3, 5 runs (48 atoms): 302 to 1,008 s each on 32 vCPUs (AMD EPYC, Intel Xeon)."]}